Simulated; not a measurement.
{"property": "segregation of a dopant, solute or vacancy to a planar fault", "host": "AlN", "host_structure": "wurtzite", "fault": "I1 stacking fault on (0 0 0 1)", "guest": "Zn on a site of Al, at a charge of −1", "series": ["Guests on sites of Al at the I1 stacking fault on (0 0 0 1) in wurtzite AlN"], "definition": "A segregation energy is that of the cell with the guest at a site, less that with it at the reference, 13.4 Å from the fault's middle. A negative one means that the fault binds the guest. The cell has a uniform background of opposite charge, and no free carriers. The record is for this charge alone, which needn't be the stable one. The fault is polar: in r²SCAN an electron's potential energy steps by −0.291 eV across it, as the height rises towards the cation face. So a negative guest lies 0.291 eV higher anywhere below the fault, until free carriers screen the step. Its energies are shifted to count from the crystal on the other side, with the repeated cell's own field taken out. Every method takes r²SCAN's step, so they agree more than they otherwise would.", "method": "r²SCAN, with plane waves and PAW, in a fixed periodic cell of 264 sites, in which the faults lie 27 Å apart and the guest 10.8 Å from its images. The learned potential PET-MAD, which knows no charge, relaxed 24 starts, with the guest or its neighbours pushed off each site. r²SCAN relaxed every atom, from each ideal site, shaken and without symmetry. The plane waves faded out smoothly about a cutoff of 510 eV, with Gaussian smearing of 0.01 eV, and energies are taken to zero width. The k-mesh was 2×2×1, shifted off Γ. The DFT code's search for lower electronic states ran on each final structure, and included magnetic ones. HSE06 and PBEsol repeated the main sites as single points on r²SCAN's structures, at 480 and 480 eV. The structures were scaled by 1.002 for PBEsol, which brings the pure host to that functional's own volume. There is no spin–orbit coupling, and no vibration or temperature. Neighbours are listed out to 2.30 Å, or to 1.22 times the nearest one's distance if that is more.", "known_errors": "No segregation energy has been checked against a measurement. Wider or longer cells moved ten guests' energies by 0.003 eV (3%) on average, and at most by 0.019. A search with about three times the starts, and harder shakes, changed one of 32 cases drawn at random by over 0.01 eV: an interstitial H, by 0.08. None of those guests had a lone pair.", "segregation_energy_on_the_site_nearest_the_fault's_middle_eV": {"r2SCAN": 0.173, "HSE06": 0.176, "PBEsol": 0.175}, "agreement": "The methods agree on the sign. They span 0.003, or 2% of their mean size.", "lowest_site_near_the_fault": {"height_ang": 1.55, "segregation_energy_eV": {"r2SCAN": -0.025, "HSE06": -0.018, "PBEsol": -0.025}}, "sites": [{"height_ang": -0.96, "segregation_energy_eV": {"r2SCAN": 0.173, "HSE06": 0.176, "PBEsol": 0.175}, "r2SCAN": {"without_the_guest": {"stacking": "cubic", "neighbours_ang": "3 N at 1.889, 1 N at 1.911", "bader_charge_e": 2.5}, "neighbours_ang": "3 N at 2.016, 1 N at 2.044", "move_off_the_site_ang": 0.04, "bader_charge_e": 1.09, "gap_on_a_mesh_that_misses_the_band_edges_eV": 4.63}}, {"height_ang": 1.55, "segregation_energy_eV": {"r2SCAN": -0.025, "HSE06": -0.018, "PBEsol": -0.025}, "r2SCAN": {"without_the_guest": {"stacking": "hexagonal", "neighbours_ang": "3 N at 1.893, 1 N at 1.898", "bader_charge_e": 2.5}, "neighbours_ang": "3 N at 2.013, 1 N at 2.044", "move_off_the_site_ang": 0.0, "bader_charge_e": 1.08, "gap_on_a_mesh_that_misses_the_band_edges_eV": 4.76}}, {"height_ang": -3.45, "segregation_energy_eV": {"r2SCAN": 0.308}, "r2SCAN": {"without_the_guest": {"stacking": "hexagonal", "neighbours_ang": "3 N at 1.889, 1 N at 1.899", "bader_charge_e": 2.5}, "neighbours_ang": "3 N at 2.015, 1 N at 2.021", "move_off_the_site_ang": 0.03, "bader_charge_e": 1.1, "gap_on_a_mesh_that_misses_the_band_edges_eV": 4.54}}, {"height_ang": 4.04, "segregation_energy_eV": {"r2SCAN": 0.002}, "r2SCAN": {"without_the_guest": {"stacking": "hexagonal", "neighbours_ang": "3 N at 1.889, 1 N at 1.898", "bader_charge_e": 2.5}, "neighbours_ang": "3 N at 2.015, 1 N at 2.030", "move_off_the_site_ang": 0.03, "bader_charge_e": 1.1, "gap_on_a_mesh_that_misses_the_band_edges_eV": 4.83}}, {"height_ang": 11.52, "segregation_energy_eV": {"r2SCAN": 0.0}, "r2SCAN": {"without_the_guest": {"stacking": "hexagonal", "neighbours_ang": "3 N at 1.889, 1 N at 1.898", "bader_charge_e": 2.5}, "neighbours_ang": "3 N at 2.015, 1 N at 2.030", "move_off_the_site_ang": 0.03, "bader_charge_e": 1.1, "gap_on_a_mesh_that_misses_the_band_edges_eV": 4.47}}, {"height_ang": -13.41, "role": "the reference", "stands_at_eV": 0.292, "r2SCAN": {"without_the_guest": {"stacking": "hexagonal", "neighbours_ang": "3 N at 1.889, 1 N at 1.898", "bader_charge_e": 2.5}, "neighbours_ang": "3 N at 2.015, 1 N at 2.030", "move_off_the_site_ang": 0.03, "bader_charge_e": 1.1, "gap_on_a_mesh_that_misses_the_band_edges_eV": 4.43}}], "clean_fault_r2SCAN": {"energy_mJ_per_m2": 105, "expansion_along_the_normal_ang": 0.036, "volume_for_each_site_ang3": 10.42}, "perfect_crystal_r2SCAN": {"space_group": "P6_3mc (186)", "unstrained_cell_to_which_the_indices_refer": {"a_ang": 3.107, "b_ang": 3.107, "c_ang": 4.979, "alpha": 90.0, "beta": 90.0, "gamma": 120.0}, "bulk_modulus_at_fixed_shape_and_sites_GPa": 211, "unstrained_gap_eV": 4.91}, "structures_r2SCAN": {"about": "The atoms are those nearest the guest, in Å from it, with z along the fault's normal.", "cell_ang": [[9.321, -5.382, 0.0], [0.0, 10.763, 0.0], [-1.554, 0.897, 27.42]], "at_a_height_of_-0.96_ang": ["Zn 0.000 0.000 0.000", "N 0.000 1.906 -0.657", "N -1.651 -0.953 -0.657", "N 1.651 -0.953 -0.657", "N 0.000 0.000 2.044", "Al -1.551 0.895 2.492", "Al 1.551 0.896 2.492", "Al 0.000 -1.791 2.492", "Al 0.000 1.798 -2.508", "Al -1.558 -0.899 -2.508", "Al 1.557 -0.899 -2.508", "Al 1.547 2.693 -0.035", "Al 3.106 -0.007 -0.035", "Al -1.559 -2.686 -0.035", "Al 1.559 -2.686 -0.035", "Al -3.106 -0.006 -0.035", "Al -1.547 2.693 -0.035", "N 0.000 0.000 -3.122"], "at_the_reference": ["Zn 0.000 0.000 0.000", "N 1.652 0.954 -0.650", "N 0.000 -1.907 -0.650", "N -1.652 0.954 -0.650", "N 0.000 0.000 2.030", "Al 1.550 0.895 2.475", "Al 0.000 -1.790 2.475", "Al -1.550 0.895 2.475", "Al 1.557 0.899 -2.499", "Al 0.000 -1.798 -2.499", "Al -1.557 0.899 -2.499", "Al 1.560 2.685 -0.025", "Al 3.105 0.009 -0.025", "Al -1.545 -2.694 -0.025", "Al 1.545 -2.694 -0.025", "Al -3.105 0.009 -0.025", "Al -1.560 2.685 -0.025", "N 0.000 0.000 -3.113"]}, "run_times": ["r²SCAN relaxation of the perfect crystal, in the DFT code (4 atoms): 10 s on 8 vCPUs (AMD EPYC).", "r²SCAN relaxation of a fault, with single points of it and of the perfect crystal, in the DFT code, 2 runs (22 to 38 atoms): 43 to 101 s each on 16 vCPUs (AMD EPYC).", "a search of a guest's sites and forms on the learned potential PET-MAD (264 atoms): 124 s on 16 vCPUs (AMD EPYC).", "r²SCAN runs of the wide cell without a guest, in the DFT code, 2 runs (264 atoms): 53 to 72 s each on 16 vCPUs (AMD EPYC, Intel Xeon).", "r²SCAN relaxation and single point of a guest at one site, in the DFT code, 6 runs (264 atoms): 186 to 380 s each on 16 vCPUs (AMD EPYC, Intel Xeon).", "HSE06 single points on r²SCAN's structures, in the DFT code (264 atoms): 1,999 s on 32 vCPUs (AMD EPYC 9755).", "PBEsol search for the perfect crystal's volume, in the DFT code (4 atoms): 4 s on 8 vCPUs (AMD EPYC).", "PBEsol single points on r²SCAN's structures, in the DFT code, 3 runs (264 atoms): 84 to 211 s each on 16 vCPUs (AMD EPYC, AMD EPYC 9755, Intel Xeon)."]}